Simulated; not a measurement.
{"capacitor": "A film of polar (Pca2₁) Hf₀.₅Zr₀.₅O₂ (001), 8 cation planes thick, at the polar bulk's lattice, between Mo(110) electrodes, polarised upwards, with one added O atom between cation planes 6 and 7", "model": "It's a periodic stack at 0 K, which starts as one domain with abrupt, coherent interfaces, though the search may move their outermost anions. One slab of the electrode joins the film's top to the next image's bottom, which shorts the capacitor. The cell's area is 79.2 Å², each plane has 6 of the film's cations, and the electrodes are strained onto it. The alloy is one ordered arrangement, with the same composition in every layer, so its gap can differ from a random alloy's. Unless a change is named, the film starts stoichiometric, with each face ending in half of a plane of O, one for each outermost cation. Polarisation is counted from the cubic fluorite's, with every O kept between its two planes of cations.", "method": "Plane-wave PAW DFT in VASP 6.6.1 at 520 eV, with 2 irreducible k-points, Gaussian smearing of 0.15 eV and no spin. For each face the learned potential PET-MAD proposed structures, from a basin-hopping search of the registry and the outermost atoms' places, at one orientation of the electrode. Where it found several low ones, they were ranked by three DFT steps each, in a film of 6 cation planes whose middle was held as in the bulk. The whole stack's atoms and its third cell vector were then relaxed in r²SCAN+rVV10, with PET-MAD proposing the steps. Every other method is a single point on that structure. In that relaxed stack PET-MAD tried 24 places for the atom. PET-MAD can miss a charged form or a better site, so a last start was copied from the ion that DFT found in another of our calculations. After three DFT steps the potential's best starts, and then that one, had 0.00 eV and -2.17 eV (where the defect left its sort of site) over the one that was relaxed in r²SCAN+rVV10, as a neutral cell. The defect repeats every 79 Å² (1.3×10¹⁴ cm⁻²), with its nearest image 5.2 Å away. A defect can trade electrons with the electrodes, and a charged one is then a sheet of charge, which can cost more than a dilute one would. The O comes from O₂ at 0 K, with no zero-point energy or correction of the molecule's binding. Where atoms took each other's sites, the defect is given where it ended. The bands' shifts are those of the electrostatic potential at the cations. A barrier is the distance from the Fermi level to the film's band edge, extrapolated to its outermost cations along the straight line of the electrostatic potential at its middle's atoms, whose slope is the field. In a polar (001) fluorite that line is fitted with a tail from each face, which falls to 31% a plane, so its field is the one that the middle would have without the faces' distortions. r²SCAN+rVV10's edges are those of a crystal that repeats the film's middle, on a Γ-centred mesh and without spin–orbit coupling. A layer's offset is null where it lacks a fifth or more of the bulk's anions.", "known_errors": "These energies have no measured values to be checked against. Faces of nearly the same energy can have very different barriers, and the search can miss a lower one. Between HfO₂, Hf₀.₅Zr₀.₅O₂ and ZrO₂ on one electrode, beyond the usual shift between those films, 30% of the barriers differed by over 0.25 eV (14% of their mean), and the worst by 2.5 eV, which can reverse the change on switching. So such a difference may come from the face that was found, and not from the film or electrode.", "numerical_checks": "The relaxation took 9 DFT points, and left a largest force of 0.027 eV/Å. A single point with spin, repeated with a tighter tolerance as it hadn't settled, ended with no moment over 0.05 µB.", "doubts": ["Some of these results are doubtful; see the notes after them."], "the_film's_bulk": {"lattice": "stress-free", "atoms_in_its_cell": 12, "that_cell's_r²SCAN+rVV10_edges_A": [5.245, 5.035, 5.057], "angles_deg": [90.0, 90.0, 90.0], "gaps_eV": {"r²SCAN+rVV10": 4.59, "PBEsol": 4.03, "LDA": 3.97, "RPBE": 4.14, "TASK": 5.33, "HSE06": 5.75}, "the_polar_phase's_r²SCAN+rVV10_polarisation_across_the_film_uC_per_cm2": 54.7, "its_PBEsol_optical_permittivity": 5.22}, "the_electrodes": {"crystal": "bcc Mo", "face": "Mo(110)", "r²SCAN+rVV10_bulk_a_b_c_A": [3.14, 3.14, 3.14], "principal_strains_to_fit_the_film_percent": [2.6, 0.7], "atomic_planes": 5, "atoms_in_its_first_plane": {"Mo": 11}}, "without_the_defect": {"outcome": "It stays polar, with 98% of the bulk's polarisation across its middle.", "r²SCAN+rVV10_barriers_at_the_bottom_and_top_eV": {"for_electrons": [1.57, 1.49], "for_holes": [3.03, 3.11]}, "r²SCAN+rVV10_upward_field_MV_per_cm": -0.4}, "r²SCAN+rVV10_surroundings": {"the_moved_or_added_atom": {"height_above_the_bottom_cation_plane_A": 14.58, "Bader_charge_e": -1.26}, "electrons_that_the_electrode's_own_atoms_gain_at_the_bottom_and_top_by_Bader": [-0.09, -0.46], "cation_planes_from_the_bottom": {"height_A": [0.0, 2.5, 5.04, 7.56, 10.09, 12.59, 15.09, 17.6], "cations'_offset_above_their_layer's_anions_A": [null, 0.29, 0.3, 0.31, 0.31, 0.31, 0.21, null], "that_offset_in_the_bulk_A": [0.29, 0.29, 0.29, 0.29, 0.29, 0.29, 0.29, 0.29], "states_at_the_Fermi_level_per_eV_and_cation": [0.085, 0.0046, 0.00024, 2e-05, 4.5e-05, 0.00055, 0.0069, 0.15], "cations'_mean_Bader_charge_e": [2.46, 2.67, 2.67, 2.67, 2.67, 2.67, 2.65, 2.35], "that_offset_without_the_defect_A": [null, 0.27, 0.28, 0.28, 0.29, 0.29, 0.28, null], "the_defect's_shift_of_the_bands_against_the_Fermi_level_eV": [0.06, 0.15, 0.23, 0.3, 0.36, 0.41, 0.29, -0.05]}}, "r²SCAN+rVV10_structure": {"formula": "O97Hf24Zr24Mo55", "cell_A": [[5.245, 0.0, 0.0], [0.005, 15.105, 0.0], [1.219, 2.655, 31.744]], "only_these_atoms_are_printed": "those within 4.5 Å of the defect"}, "notes_on_the_results": {"doubts": ["Atoms of the film over 6 Å from the defect moved by up to 0.5 Å, so the energy includes a change in the film itself."]}, "run_times": ["r²SCAN+rVV10 relaxation of the film's bulk crystal in VASP (12 atoms): 974 s on 32 vCPUs (AMD EPYC).", "r²SCAN+rVV10, PBEsol, LDA, RPBE, TASK band edges of the film's bulk crystal in VASP (12 atoms): 110 s on 32 vCPUs (AMD EPYC).", "HSE06 band edges of the film's bulk crystal in VASP (12 atoms): 2,856 s on 32 vCPUs (AMD EPYC).", "r²SCAN+rVV10 Berry phases and PBEsol optical permittivity of the film's bulk crystal in VASP (12 atoms): 1,084 s on 32 vCPUs (AMD EPYC).", "r²SCAN+rVV10 relaxation of an electrode's bulk crystal in VASP (2 atoms): 164 s on 16 vCPUs (AMD EPYC).", "r²SCAN+rVV10 relaxation and single points of a molecule in VASP (2 atoms): 313 s on 16 vCPUs (AMD EPYC).", "search for an interface's structure with the learned potential PET-MAD, 2 runs (127 atoms): 973 to 1,125 s each on 32 vCPUs (AMD EPYC).", "first relaxation of a capacitor with the learned potential PET-MAD, 8 runs (163 to 199 atoms): 22 to 30 s each on 8 vCPUs (AMD EPYC).", "r²SCAN+rVV10 relaxation of a capacitor in VASP, with steps from PET-MAD, 13 runs (163 to 200 atoms): 1,521 to 5,478 s each on 32 vCPUs (AMD EPYC, Intel Xeon).", "search for a defect's site with the learned potential PET-MAD (199 atoms): 180 s on 32 vCPUs (AMD EPYC).", "r²SCAN+rVV10 single point of a capacitor in VASP, with Bader charges by critic2, 2 runs (199 to 200 atoms): 1,781 to 2,092 s each on 32 vCPUs (Intel Xeon).", "PBEsol, LDA, RPBE single points of a capacitor in VASP, 2 runs (199 to 200 atoms): 1,783 to 2,089 s each on 32 vCPUs (AMD EPYC).", "PBEsol single point of a capacitor in VASP, 2 runs (199 to 200 atoms): 1,332 to 1,479 s each on 32 vCPUs (AMD EPYC).", "r²SCAN+rVV10 single point of a capacitor with spin in VASP, 2 runs (199 to 200 atoms): 2,230 to 4,545 s each on 32 vCPUs (AMD EPYC).", "tighter r²SCAN+rVV10 single point of a capacitor with spin in VASP (200 atoms): 3,289 s on 32 vCPUs (Intel Xeon).", "TASK single point of a capacitor in VASP (199 atoms): 3,344 s on 32 vCPUs (AMD EPYC).", "r²SCAN+rVV10 band edges and Berry phase of a crystal that repeats the film's middle in VASP (12 atoms): 83 s on 32 vCPUs (AMD EPYC)."]}